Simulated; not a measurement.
{"formula": "Ca3Pt2Ga3", "space_group": "Cmcm", "property": "Bader charges", "method": {"name": "r²SCAN, with Bader's analysis of the density", "program": "our DFT code", "known_error": "In our tests on over 100 crystals, our DFT code's and VASP's mean charges of an element differed by 0.01 e in the median, and by about 0.3 e at most, in perchlorates, where our DFT code's match a calculation with all the electrons."}, "notes": ["Sites are numbered by element in the order of the structure's list, and are given only where an element's atoms differ by 0.05 e or more.", "A Bader charge is not an oxidation state: in a salt it's usually smaller, and in an alloy it also counts how the atoms share the space.", "Our own script averages the atoms' charges, and gives any maximum of the density on a bond between two like atoms of a non-metal or metalloid to those atoms.", "Electrons between the atoms, as in an electride, count as an atom's unless the density has a maximum there.", "The values leave out spin–orbit coupling."], "values": {"mean_charges_e": {"Ca": 1.38, "Pt": -1.67, "Ga": -0.26}, "charges_of_unlike_sites_e": {"Ga1": -0.75, "Ga2": -0.02}, "mean_basin_volumes_Å3": {"Ca": 14.4, "Pt": 30.1, "Ga": 23.3}}, "structure": {"cell": {"a": 4.414, "b": 10.515, "c": 14.952}, "sites": [["Ca", "4c", 0, 0.1319, 0.25], ["Ca", "8f", 0, 0.4227, 0.1075], ["Pt", "8f", 0, 0.2885, 0.603], ["Ga", "4c", 0, 0.8299, 0.25], ["Ga", "8f", 0, 0.1361, 0.0376]], "relaxed_in": "r²SCAN", "starting_structure": "a guess, made by putting other elements into a known structure and scaling its cell"}, "ground_state": {"method": "r²SCAN", "program": "our DFT code", "energy_above_hull_meV_per_atom": 25, "magnetic_order": "none"}, "run_times": {"this_property": ["Our DFT code, r²SCAN single point with Bader charges (16 atoms, 288 k-points): 32 s on 16 vCPUs (Intel Xeon)."]}}